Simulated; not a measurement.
{"formula": "ZrRu4Si2", "space_group": "Pnma", "property": "Bader charges", "method": {"name": "r²SCAN, with Bader's analysis of the density", "program": "our DFT code", "known_error": "In our tests on over 100 crystals, our DFT code's and VASP's mean charges of an element differed by 0.01 e in the median, and by about 0.3 e at most, in perchlorates, where our DFT code's match a calculation with all the electrons."}, "notes": ["Sites are numbered by element in the order of the structure's list, and are given only where an element's atoms differ by 0.05 e or more.", "A Bader charge is not an oxidation state: in a salt it's usually smaller, and in an alloy it also counts how the atoms share the space.", "Our own script averages the atoms' charges, and gives any maximum of the density on a bond between two like atoms of a non-metal or metalloid to those atoms.", "Electrons between the atoms, as in an electride, count as an atom's unless the density has a maximum there."], "caution": "The crystal's structure or ground state is in some doubt; see the notes after the results.", "values": {"mean_charges_e": {"Zr": 1.74, "Ru": -0.78, "Si": 0.7}, "charges_of_unlike_sites_e": {"Ru1": -0.61, "Ru2": -0.8, "Ru3": -0.96, "Ru4": -0.75, "Si1": 0.78, "Si2": 0.61}, "mean_basin_volumes_Å3": {"Zr": 12.4, "Ru": 16.9, "Si": 10.2}}, "structure": {"cell": {"a": 16.249, "b": 4.095, "c": 6.029}, "sites": [["Zr", "4c", 0.1398, 0.25, -0.0002], ["Ru", "4c", 0.0703, 0.25, 0.5116], ["Ru", "4c", 0.3145, 0.25, 0.7816], ["Ru", "4c", 0.3136, 0.25, 0.2104], ["Ru", "4c", 0.4634, 0.25, 0.6465], ["Si", "4c", 0.2154, 0.25, 0.4978], ["Si", "4c", 0.4596, 0.25, 0.2483]], "relaxed_in": "r²SCAN", "starting_structure": "a guess, made by putting other elements into another crystal's structure, and relaxing or resizing it with learned potentials"}, "ground_state": {"method": "r²SCAN", "program": "our DFT code", "energy_above_hull_meV_per_atom": 0, "magnetic_order": "none"}, "notes_on_the_results": {"notes": ["The remaining notes are on the crystal's structure and ground state.", "Learned potentials relaxed some other structures of this formula and put them higher, and DFT didn't calculate them, so one may still be lower."]}, "run_times": {"this_property": ["Our DFT code, r²SCAN single point with Bader charges (28 atoms, 216 k-points): 63 s on 16 vCPUs (Intel Xeon)."]}}